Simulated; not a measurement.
{"material": "P-62m TaN(11-20) on F-43m ScNiBi(100)", "family": "metals on semiconductors and insulators", "design": {"substrate": "ScNiBi", "film": "TaN", "fit": 1}, "method": "One abrupt interface between two stoichiometric slabs in vacuum, at 0 K, with the film strained to the substrate. Indices are on the axes of each space group's standard setting. Each crystal was relaxed beforehand in r²SCAN+rVV10 in VASP. The learned potential PET-MAD ranked its faces and endings, and with D3 chose the arrangement, and but for magnetic metals and some other magnets set the film's thinning and inner displacements and each slab's far face, which DFT holds as they are. r²SCAN+rVV10 in our DFT code (PAW, 480 eV, dipole correction) relaxed up to 6 Å on each side of the interface, and the same atoms of each slab alone, for up to three pairs of endings. The values are those of the pair with the highest work of separation less the cost of its two cuts, which is the potential's less what the bare slabs gain in DFT. That pair's bare film is then compared, by its shape, with a table, made once beforehand, of the substrates that this library's calculations relaxed for the same cut of its face. Here the most like of them lies clearly above the lowest in a cell that tiles this one, of those with no more paired anions. So the film is also started from that lowest slab, strained to fit, and relaxed and run in the same way as the search's. It ends 0.48 J/m² lower, so the work of separation, the film's bare levels and the dipole are that film's. Band edges are those of the unstrained bulk crystals in HSE06, plus any spin–orbit shift, lined up by the atoms' potentials in each slab's middle, and followed to the interface along any field there. The spin–orbit shifts of ScNiBi are HSE06's own, on that build. They're how far the whole zone's edges move, against the mean potential, when the coupling is turned on.", "check_against_measurements": {"summary": "The barriers were compared with published measurements on 249 pairs, whatever face was measured and with a pair's two barriers related by its measured gap, and were 0.45 eV off for electrons and 0.53 for holes (root mean square), with the largest misses on wide gaps. Their differences between two substrates under one metal beat predicting none, though for electrons only narrowly without the gaps of over 5 eV, but those between two metals on one substrate didn't: they were 0.44 eV off against 0.38, though 70% of those measured at 0.2 eV or more had the right sign. The works were compared with those of 62 pairs, mostly from liquid drops on ceramics or glass and then raised by 28% (the median by which the solid metals' calculated surface energies exceed their liquids' measured surface tensions), and were 0.76 J/m² too high on average, most of all on nitrides, SiC and diamond, and their differences were worse than predicting none (1.04 against 0.54 J/m²). The dipole is unchecked. Where two metals' barriers were calculated to differ by 0.65 eV or more, the measured difference was typically a third of that, so a ranking of metals is the calculation's, and may not hold in real contacts. The 25 electron barriers that were calculated at 0.6 eV or less, with 1.5 eV or more for holes, were 0.5 eV too low on average. About a fifth of the library was added after this comparison: most of its magnets, ordered alloys and semimetals, every crystal of over 24 atoms, and those with Pr, Nd or a noble gas. Eleven electron barriers with those metals, seven of them Cr's, were then 0.77 eV off, or 0.43 without Cr on BN, which was 2.2 eV too low. Three more were stopped unfinished.", "properties": {"electron barrier": {"bar": "missed, with an error in a change of substrate of 0.63 eV, against a bar of 0.40 and 1.31 for predicting no change", "least_change_taken_as_resolved": "0.65 eV"}, "hole barrier": {"bar": "missed, with an error in a change of substrate of 0.80 eV, against a bar of 0.40 and 1.71 for predicting no change", "least_change_taken_as_resolved": "0.8 eV"}}, "failed": {"a barrier's change between two metals on one substrate": "an error of 0.44 eV, against a bar of 0.40 and 0.38 for predicting no change", "work of separation": "an error in a change of 1.04 J/m², against a bar of 0.45 and 0.54 for predicting no change"}}, "known_limit": "Against measurements of liquid metals on crystals with a gap, this method's works of separation did worse than predicting no change. They are those of ideal, clean faces, and can be many times the measured ones, above all on diamond, SiC and nitrides. Our DFT code often warns that a k-mesh, which is shifted off Γ, lacks the crystal's symmetry. For 107 bulk crystals with that warning, the HSE06 gaps were within 0.1 eV of VASP's. Its effect on the slabs is untested.", "warnings": ["Nothing tests how far the two crystals would react in time, or whether this interface could be grown. Other faces, endings or oxygen contents can give very different values."], "caution": "Some of these results are doubtful; see the notes after them.", "substrate": {"formula": "ScNiBi", "space_group": "F-43m", "lattice_lengths_A": [6.195, 6.195, 6.195], "face": "(100)", "cells_in_the_ending": 2, "outer_planes_before_relaxing": "Ni, Sc₂Bi₂ at 1.5 Å", "on_the_relaxed_bare_face": "each element's outermost atom lies at a depth of 0.0 Å for Ni, 1.0 Å for Bi and 1.3 Å for Sc", "hse06_gap_eV": 0.17, "r2scan_rvv10_gap_without_spin_orbit_coupling_eV": 0.26, "spin_orbit_coupling_included": true, "bare_ionisation_energy_eV": 3.67, "bare_electron_affinity_eV": 3.5}, "film": {"formula": "TaN", "space_group": "P-62m", "lattice_lengths_A": [5.193, 5.193, 2.905], "face": "(11-20)", "cells_in_the_ending": 1, "outer_planes_before_relaxing": "N₂, N at 0.5 Å, Ta₃ at 1.0 Å, N₂ at 2.6 Å", "on_the_relaxed_bare_face": "each element's outermost atom lies at a depth of 0.0 Å for N and 0.6 Å for Ta", "note": "The lattice lengths are the unstrained crystal's, and the bare levels the strained film's.", "bare_work_function_eV": 5.09}, "fit": "3 cells of TaN(11-20) on 4 of ScNiBi(100), with [1-100] along [01-1], in 76.8 Å² and 186 atoms; the film is strained by +0.5% and −2.6% in the plane and +1.1% along its normal", "values": {"electron_barrier_eV": 0.36, "hole_barrier_eV": -0.19, "work_of_separation_J_per_m2": null, "shortest_distance_across_A": 1.86, "interface_dipole_eV": 1.23}, "standard_errors": {"electron_barrier_eV": 0.2, "hole_barrier_eV": 0.2, "interface_dipole_eV": 0.2}, "definitions": {"electron_barrier_eV": "The substrate's conduction edge less the Fermi level.", "hole_barrier_eV": "The Fermi level less the substrate's valence edge.", "work_of_separation_J_per_m2": "The energy to part the interface into two relaxed slabs, with the film still strained.", "shortest_distance_across_A": "The shortest distance between an atom of the substrate and one of the film.", "interface_dipole_eV": "How far joining raises the film's levels against the substrate's, from where a common vacuum level puts them.", "standard_errors": "Rough allowances for tied endings, a field in a slab, charge in r²SCAN's bands or a semimetal's gap on the k-mesh. They aren't statistical, and leave out the method's own error."}, "search": ["ScNiBi(100) is made neutral by a partly filled outer plane, and ends, before relaxing and in 2 cells of its face, in Ni, Sc₂Bi₂ at 1.5 Å", "TaN ends, before relaxing and in one cell of its face, in N₂, N at 0.5 Å, Ta₃ at 1.0 Å, N₂ at 2.6 Å"], "other_endings": [], "bonding": "shortest distance across 1.86 Å (N–Ni, the film's atom first); contacts within 1.17 times their covalent radii and 0.7 Å of both atoms' shortest: N–Ni 5.2 per nm² at 1.86–1.96 Å, N–Sc 10.4 per nm² at 2.14–2.52 Å, Ta–Ni 1.3 per nm² at 2.60 Å", "structure": {"cell_A": [[0.0, 8.761, 0.0], [-8.761, 0.0, 0.0], [0.0, 0.0, 50.4]], "symbols": "Ni Sc Bi Sc Bi Ni Ni Sc Bi Sc Bi Ni Ni Sc Bi Sc Bi Ni Ni Sc Bi Sc Bi Ni Ni Sc Bi Sc Bi Ni Ni Sc Bi Sc Bi Ni Ni Sc Bi Sc Bi Ni Ni Sc Bi Sc Bi Ni Ni Sc Bi Sc Bi Ni Ni Sc Bi Sc Bi Ni Ni Sc Bi Sc Bi Ni Ni Sc Bi Sc Bi Ni Ni Sc Bi Sc Bi Ni Ni Sc Bi Sc Bi Ni Ni Sc Bi Sc Bi Ni Ni Sc Bi Sc Bi Ni Ta Ta Ta N N N Ta Ta Ta N N N Ta Ta Ta N N N Ta Ta Ta N N N Ta Ta Ta N N N Ta Ta Ta N N N Ta Ta Ta N N N Ta Ta Ta N N N Ta Ta Ta N N N Ta Ta Ta N N N Ta Ta Ta N N N Ta Ta Ta N N N Ta Ta Ta N N N Ta Ta Ta N N N Ta Ta Ta N N N", "substrate_atoms": 96, "positions_from_the_learned_potential_A": [[-6.58, 4.38, 6.71], [-6.57, 2.29, 8.01], [-0.14, 4.39, 7.75], [-6.57, 6.49, 8.01], [-4.25, 4.39, 7.75], [-0.0, 2.19, 9.45], [-0.0, 6.58, 9.45], [-4.38, 4.38, 10.94], [-2.19, 2.19, 11.02], [-0.0, 4.38, 10.94], [-2.19, 6.57, 11.02], [-6.57, 4.38, 12.52], [-2.19, 4.38, 12.52], [-2.19, 6.57, 14.07], [-8.76, 4.38, 14.07], [-2.19, 2.19, 14.07], [-0.0, 8.76, 14.07], [0.0, 2.19, 15.62], [0.0, 6.57, 15.62], [-4.38, 4.38, 17.17], [-6.57, 6.57, 17.17], [0.0, 4.38, 17.17], [-6.57, 2.19, 17.17], [-6.57, 4.38, 18.72], [-2.19, 4.38, 18.72], [-6.57, 2.19, 20.27], [-0.0, 4.38, 20.27], [-6.57, 6.57, 20.27], [-4.38, 4.38, 20.27], [0.0, 2.19, 21.82], [-8.76, 6.57, 21.82], [-4.38, 4.38, 23.37], [-6.57, 6.57, 23.37], [0.0, 4.38, 23.37], [-6.57, 2.19, 23.37], [-6.57, 4.38, 24.91], [-2.19, 4.38, 24.91], [-2.19, 6.56, 26.39], [-8.74, 4.38, 26.53], [-2.19, 2.2, 26.39], [-0.02, 0.01, 26.53], [-8.75, 2.2, 27.99], [-0.0, 6.55, 27.97], [-0.41, 8.68, 30.38], [-6.57, 6.75, 29.31], [-8.34, 4.42, 30.09], [-6.57, 2.03, 29.38], [-2.19, 4.33, 30.91], [-2.2, 0.0, 6.71], [-2.19, 6.67, 8.01], [-4.52, 0.01, 7.75], [-2.19, 2.11, 8.01], [-8.63, 0.01, 7.75], [-4.38, 6.58, 9.45], [-4.38, 2.2, 9.45], [-0.0, 0.0, 10.94], [-6.57, 6.57, 11.02], [-4.38, 0.0, 10.94], [-6.57, 2.19, 11.02], [-2.19, 8.76, 12.52], [-6.57, 8.76, 12.52], [-6.57, 2.19, 14.07], [-4.38, 8.76, 14.07], [-6.57, 6.57, 14.07], [-4.38, 4.38, 14.07], [-4.38, 6.57, 15.62], [-4.38, 2.19, 15.62], [0.0, 0.0, 17.17], [-2.19, 2.19, 17.17], [-4.38, 0.0, 17.17], [-2.19, 6.57, 17.17], [-2.19, 0.0, 18.72], [-6.57, 0.0, 18.72], [-2.19, 6.57, 20.27], [-4.38, 8.76, 20.27], [-2.19, 2.19, 20.27], [-0.0, 8.76, 20.27], [-4.38, 6.57, 21.82], [-4.38, 2.19, 21.82], [0.0, 0.0, 23.37], [-2.19, 2.19, 23.37], [-4.38, 0.0, 23.37], [-2.19, 6.57, 23.37], [-2.19, 8.76, 24.91], [-6.57, 0.0, 24.91], [-6.57, 2.18, 26.4], [-4.36, 0.0, 26.53], [-6.57, 6.59, 26.37], [-4.4, 4.38, 26.53], [-4.36, 6.55, 27.98], [-4.38, 2.21, 27.99], [-4.8, 4.42, 30.09], [-2.19, 2.25, 29.38], [-3.97, 8.67, 30.38], [-2.19, 6.45, 29.36], [-6.57, 8.7, 30.93], [-3.65, 3.11, 43.69], [-2.19, 0.23, 43.36], [-2.19, 5.98, 43.36], [-3.65, 7.49, 43.38], [-3.65, 1.55, 42.45], [-3.65, 4.67, 42.45], [-3.65, 7.48, 41.04], [-2.19, 4.56, 40.85], [-2.19, 1.64, 40.85], [-3.65, 3.1, 40.28], [-3.65, 5.83, 39.89], [-3.65, 0.37, 39.89], [-3.65, 3.1, 38.28], [-2.19, 0.18, 38.27], [-2.19, 6.01, 38.27], [-3.65, 7.48, 37.7], [-3.65, 1.38, 37.22], [-3.65, 4.82, 37.22], [-3.64, 7.41, 35.67], [-2.19, 4.54, 35.6], [-2.19, 1.61, 35.65], [-3.65, 3.07, 35.02], [-3.64, 5.74, 34.52], [-3.62, 0.37, 34.67], [-3.64, 3.01, 32.97], [-2.19, 0.15, 33.03], [-2.19, 5.98, 32.92], [-3.68, 7.47, 32.31], [-3.7, 1.27, 32.03], [-3.74, 4.73, 31.94], [-0.73, 3.11, 43.69], [-8.03, 0.23, 43.36], [-8.03, 5.98, 43.36], [-0.73, 7.49, 43.38], [-0.73, 1.55, 42.45], [-0.73, 4.67, 42.45], [-0.73, 7.48, 41.04], [-8.03, 4.56, 40.85], [-8.03, 1.64, 40.85], [-0.73, 3.1, 40.28], [-0.73, 5.83, 39.89], [-0.73, 0.37, 39.89], [-0.73, 3.1, 38.28], [-8.03, 0.18, 38.27], [-8.03, 6.01, 38.27], [-0.73, 7.48, 37.7], [-0.73, 1.38, 37.22], [-0.73, 4.82, 37.22], [-0.73, 7.41, 35.67], [-8.04, 4.54, 35.6], [-8.04, 1.61, 35.66], [-0.73, 3.07, 35.02], [-0.75, 5.74, 34.52], [-0.76, 0.37, 34.67], [-0.74, 3.01, 32.97], [-8.03, 0.15, 33.15], [-8.02, 5.96, 32.95], [-0.69, 7.47, 32.31], [-0.68, 1.27, 32.03], [-0.64, 4.73, 31.94], [-6.57, 3.11, 43.69], [-5.11, 0.23, 43.36], [-5.11, 5.98, 43.36], [-6.57, 7.49, 43.38], [-6.57, 1.55, 42.45], [-6.57, 4.67, 42.45], [-6.57, 7.48, 41.04], [-5.11, 4.56, 40.85], [-5.11, 1.64, 40.85], [-6.57, 3.1, 40.28], [-6.57, 5.83, 39.89], [-6.57, 0.37, 39.89], [-6.57, 3.1, 38.28], [-5.11, 0.18, 38.27], [-5.11, 6.01, 38.27], [-6.57, 7.48, 37.7], [-6.57, 1.38, 37.22], [-6.57, 4.82, 37.22], [-6.57, 7.4, 35.67], [-5.11, 4.54, 35.6], [-5.11, 1.61, 35.66], [-6.57, 3.07, 35.03], [-6.57, 5.71, 34.54], [-6.57, 0.38, 34.73], [-6.57, 3.09, 32.99], [-5.11, 0.15, 33.15], [-5.12, 5.96, 32.94], [-6.57, 7.48, 32.46], [-6.57, 1.31, 32.2], [-6.57, 4.78, 31.91]], "relaxed_positions_A": [[-6.58, 4.38, 6.71], [-6.57, 2.29, 8.01], [-0.14, 4.39, 7.75], [-6.57, 6.49, 8.01], [-4.25, 4.39, 7.75], [-0.0, 2.19, 9.45], [-0.0, 6.58, 9.45], [-4.38, 4.38, 10.94], [-2.19, 2.19, 11.02], [-0.0, 4.38, 10.94], [-2.19, 6.57, 11.02], [-6.57, 4.38, 12.52], [-2.19, 4.38, 12.52], [-2.19, 6.57, 14.07], [-8.76, 4.38, 14.07], [-2.19, 2.19, 14.07], [0.0, 8.76, 14.07], [0.0, 2.19, 15.62], [0.0, 6.57, 15.62], [-4.38, 4.38, 17.17], [-6.57, 6.57, 17.17], [0.0, 4.38, 17.17], [-6.57, 2.19, 17.17], [-6.57, 4.38, 18.72], [-2.19, 4.38, 18.72], [-6.57, 2.19, 20.27], [0.0, 4.38, 20.27], [-6.57, 6.57, 20.27], [-4.38, 4.38, 20.27], [0.0, 2.19, 21.82], [-8.76, 6.57, 21.82], [-4.38, 4.38, 23.37], [-6.57, 6.57, 23.37], [0.0, 4.38, 23.37], [-6.57, 2.19, 23.37], [-6.57, 4.38, 24.91], [-2.19, 4.38, 24.91], [-2.19, 6.56, 26.4], [-8.75, 4.37, 26.54], [-2.19, 2.2, 26.4], [-0.01, -0.0, 26.54], [-8.75, 2.19, 28.03], [-0.02, 6.56, 28.0], [-0.42, 8.76, 30.32], [-6.57, 6.73, 29.3], [-8.33, 4.42, 30.2], [-6.57, 1.98, 29.39], [-2.19, 4.34, 30.95], [-2.2, 0.0, 6.71], [-2.19, 6.67, 8.01], [-4.52, 0.01, 7.75], [-2.19, 2.11, 8.01], [-8.63, 0.01, 7.75], [-4.38, 6.58, 9.45], [-4.38, 2.2, 9.45], [-0.0, 0.0, 10.94], [-6.57, 6.57, 11.02], [-4.38, 0.0, 10.94], [-6.57, 2.19, 11.02], [-2.19, 8.76, 12.52], [-6.57, 8.76, 12.52], [-6.57, 2.19, 14.07], [-4.38, 8.76, 14.07], [-6.57, 6.57, 14.07], [-4.38, 4.38, 14.07], [-4.38, 6.57, 15.62], [-4.38, 2.19, 15.62], [0.0, 0.0, 17.17], [-2.19, 2.19, 17.17], [-4.38, 0.0, 17.17], [-2.19, 6.57, 17.17], [-2.19, 0.0, 18.72], [-6.57, 0.0, 18.72], [-2.19, 6.57, 20.27], [-4.38, 8.76, 20.27], [-2.19, 2.19, 20.27], [0.0, 8.76, 20.27], [-4.38, 6.57, 21.82], [-4.38, 2.19, 21.82], [0.0, 0.0, 23.37], [-2.19, 2.19, 23.37], [-4.38, 0.0, 23.37], [-2.19, 6.57, 23.37], [-2.19, 8.76, 24.91], [-6.57, 0.0, 24.91], [-6.57, 2.19, 26.39], [-4.37, -0.0, 26.54], [-6.57, 6.57, 26.37], [-4.39, 4.37, 26.54], [-4.36, 6.56, 28.0], [-4.39, 2.19, 28.03], [-4.81, 4.42, 30.19], [-2.19, 2.35, 29.37], [-3.96, 8.76, 30.32], [-2.19, 6.46, 29.39], [-6.57, 8.66, 30.92], [-3.65, 3.08, 43.71], [-2.19, 0.2, 43.38], [-2.19, 5.96, 43.38], [-3.65, 7.46, 43.4], [-3.65, 1.52, 42.47], [-3.65, 4.64, 42.46], [-3.65, 7.45, 41.06], [-2.19, 4.54, 40.86], [-2.19, 1.61, 40.86], [-3.65, 3.08, 40.3], [-3.65, 5.8, 39.91], [-3.65, 0.34, 39.91], [-3.65, 3.07, 38.3], [-2.19, 0.16, 38.28], [-2.19, 5.99, 38.28], [-3.65, 7.45, 37.72], [-3.65, 1.35, 37.24], [-3.65, 4.79, 37.24], [-3.65, 7.43, 35.68], [-2.19, 4.54, 35.63], [-2.19, 1.6, 35.67], [-3.65, 3.07, 35.07], [-3.64, 5.73, 34.59], [-3.63, 0.4, 34.68], [-3.65, 3.01, 33.02], [-2.19, 0.14, 33.05], [-2.19, 5.96, 32.98], [-3.68, 7.46, 32.38], [-3.69, 1.25, 32.05], [-3.73, 4.75, 32.02], [-0.73, 3.08, 43.71], [-8.03, 0.2, 43.38], [-8.03, 5.96, 43.38], [-0.73, 7.46, 43.4], [-0.73, 1.52, 42.47], [-0.73, 4.64, 42.46], [-0.73, 7.45, 41.06], [-8.03, 4.54, 40.86], [-8.03, 1.61, 40.86], [-0.73, 3.08, 40.3], [-0.73, 5.8, 39.91], [-0.73, 0.34, 39.91], [-0.73, 3.07, 38.3], [-8.03, 0.16, 38.28], [-8.03, 5.99, 38.28], [-0.73, 7.45, 37.72], [-0.73, 1.35, 37.24], [-0.73, 4.79, 37.24], [-0.73, 7.43, 35.68], [-8.03, 4.54, 35.64], [-8.03, 1.61, 35.68], [-0.73, 3.07, 35.07], [-0.74, 5.73, 34.59], [-0.75, 0.4, 34.68], [-0.73, 3.01, 33.02], [-8.04, 0.15, 33.16], [-8.02, 5.96, 33.0], [-0.7, 7.46, 32.38], [-0.69, 1.25, 32.05], [-0.65, 4.75, 32.02], [-6.57, 3.08, 43.71], [-5.11, 0.2, 43.38], [-5.11, 5.96, 43.38], [-6.57, 7.46, 43.4], [-6.57, 1.52, 42.47], [-6.57, 4.64, 42.46], [-6.57, 7.45, 41.06], [-5.11, 4.54, 40.86], [-5.11, 1.61, 40.86], [-6.57, 3.08, 40.3], [-6.57, 5.8, 39.91], [-6.57, 0.34, 39.91], [-6.57, 3.07, 38.3], [-5.11, 0.16, 38.28], [-5.11, 5.99, 38.28], [-6.57, 7.45, 37.72], [-6.57, 1.35, 37.24], [-6.57, 4.79, 37.24], [-6.57, 7.43, 35.69], [-5.11, 4.54, 35.64], [-5.11, 1.61, 35.68], [-6.57, 3.07, 35.07], [-6.57, 5.72, 34.6], [-6.57, 0.41, 34.72], [-6.57, 3.06, 33.02], [-5.1, 0.15, 33.16], [-5.12, 5.96, 33.0], [-6.57, 7.48, 32.5], [-6.57, 1.27, 32.17], [-6.57, 4.79, 31.96]], "largest_force_eV_per_A": 0.037}, "notes_on_the_results": {"warnings": ["ScNiBi's bare levels, and so the dipole, are those of its partly filled plane, and may be far from a real surface's. So may the line-up, where the crystals hardly bond.", "Spin–orbit coupling may close or invert ScNiBi's gap, so its edges may be out by a few tenths of an eV.", "The Fermi level has reached r²SCAN's own valence band, whose carriers hold it back, so the barriers are less sure. The edges are read just behind the relaxed atoms.", "A negative barrier's size isn't reliable, since the edges were corrected after the charge had settled, and the k-mesh misses the band's extremum. It means that there is little or no barrier, and that the other is about the gap.", "Alone, the slab of TaN has rearranged, moving an atom of Ta by 1.5 Å. Its bare levels are that slab's, and the work is measured against it.", "The joined cell is the search's own, and wasn't started again from the lower bare film, so it may not be the lowest. A lower one would have a higher work, and could have another line-up and dipole.", "The comparison with measurements had each search's own bare slabs and joined cell, so it doesn't test a work that is found this way.", "The comparison with measurements had no search of the whole zone, and took every spin–orbit shift from r²SCAN, so it doesn't test how the edges of ScNiBi are found here."], "why_null": "Values of work_of_separation_J_per_m2 that aren't known to be sound are left out."}, "run_times": ["structure search with the learned potential PET-MAD and D3 (186 atoms): 220 s on 16 vCPUs (Intel Xeon).", "r²SCAN+rVV10 potentials and edges of a bulk crystal in our DFT code (3 atoms): 10 s on 16 vCPUs (AMD EPYC).", "HSE06 band edges of a bulk crystal in our DFT code (3 atoms): 7 s on 16 vCPUs (AMD EPYC).", "r²SCAN+rVV10 relaxation of a slab in our DFT code, 3 runs (90 to 186 atoms): 75 to 523 s each on 16 vCPUs (AMD EPYC).", "r²SCAN+rVV10 single point of a slab in our DFT code (186 atoms): 286 s on 60 vCPUs (Intel Xeon).", "r²SCAN+rVV10 single point of a slab in our DFT code, 2 runs (90 to 96 atoms): 60 to 167 s each on 16 vCPUs (AMD EPYC, Intel Xeon).", "r²SCAN+rVV10 relaxation of the film that starts from the table's slab in our DFT code (90 atoms): 773 s on 16 vCPUs (Intel Xeon).", "r²SCAN+rVV10 single point of the film that starts from the table's slab in our DFT code (90 atoms): 62 s on 16 vCPUs (Intel Xeon).", "HSE06 band edges of ScNiBi, at listed points and over the zone, in our DFT code (3 atoms): 16 s on 16 vCPUs (Intel Xeon).", "HSE06 band edges of ScNiBi over the zone, without and with spin–orbit coupling, each started from r²SCAN, in our DFT code (3 atoms): 32 s on 16 vCPUs (Intel Xeon)."]}